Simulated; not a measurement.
{"subject": "Segregation of Sn to the (11-21)[1-100] symmetric tilt boundary of Ru (hcp)", "series": ["Guests at the (11-21)[1-100] symmetric tilt boundary of Ru (hcp), in which the guest changes", "Sn at the grain boundaries of Ru (hcp), in which the boundary changes", "Sn at the (11-21)[1-100] symmetric tilt boundary of hcp metals, in which the host changes"], "method": "Plane-wave PAW r²SCAN, at a cutoff of 450 eV, with no spin–orbit coupling, zero-point energy or entropy. The periodic cell has 160 sites and one guest for every 0.84 nm² of the boundary, 9.4 Å from its images. Its size is fixed, and its second boundary, whose atoms are held, is 12.9 Å away. The learned potential PET-MAD proposed forms at the boundary from 21 starts. r²SCAN relaxed 6 of those forms, mostly the likeliest to be lowest. The perfect crystal, in a cell of 96 sites, was searched likewise. The starts had the guest both on sites and in holes, and an atom that it replaces goes to the perfect crystal. A guest beside a vacancy wasn't tried, and a large one may lie lower there. Relaxations ran to 0.015 eV/Å, looser than the program's default, on 5 k-points with a Gaussian smearing of 0.25 eV. Each energy is a single point on 29 k-points, at a smearing of 0.15 eV, with a search for lower electronic states, extrapolated to no smearing. In those the program solves a few k-points and interpolates to the rest, which isn't its default, and the search's trials take a coarser mesh. The other cells' meshes are about as dense. The other methods are such single points on r²SCAN's lowest structures, scaled to their own volume of Ru: PBEsol (360 eV, lengths × 0.9954) and RPBE (360 eV, lengths × 1.0116). Neighbours are an element's atoms up to 1.25 times as far as its nearest. A segregation energy is a form's energy less that of the guest's lowest form in the perfect crystal, so a negative one means that the boundary binds it. Whether the guest would dissolve or precipitate isn't tested.", "known_errors": "In our tests on 14 cases in metals, twice the area moved the lowest segregation energy by 0.04 eV on average (6% of the mean size, and at most 0.20 eV), and the change in the work of separation by 0.05 eV on average (5% of the mean size, and at most 0.39 eV). Harder searches on other potentials found a form over 0.05 eV lower, in the bulk or at the boundary, in none of 40 random cases, and on the faces in 1 of 40.", "lab_check": "This sort missed its lab check, of segregation energies in metals. Differences between guests' enthalpies in one metal were off by 0.43 eV, or 139% of their measured size. The median of three of our higher-energy boundaries stood for a polycrystal. Ours is the lowest site's energy at 0 K, while a measurement is made hot, and averages over many sites.", "clean_boundary": {"method": "r²SCAN", "crystal": "hcp", "disorientation_deg": 35.21, "energy_J_m2": 0.995, "excess_volume_A": 0.05, "work_of_separation_J_m2": 6.13, "roomiest_hole_radius_A": 1.89, "roomiest_hole_radius_in_the_bulk_A": 1.89, "repeat_in_coincidence_cells": 1, "found_by": "A search of 2,897 trials on interatomic potentials, ranked by the learned PET-MAD, varied the grains' slide, the boundary's number of atoms and its repeat, at the crystal's composition. r²SCAN relaxed the lowest candidates, and this is the lowest of those that ended soundly, or the simplest that ties with it."}, "in_the_perfect_crystal": [{"form": "in place of Ru", "r²SCAN": {"site_without_the_guest": {"neighbours": "12 Ru at a mean 2.67 Å", "Voronoi_volume_A3": 13.5}, "guest_to_neighbours_A": {"Ru": [2.72, 2.72, 2.72, 2.72, 2.72, 2.72, 2.76, 2.76, 2.76, 2.76, 2.76, 2.77]}, "guest_Voronoi_volume_A3": 14.5, "largest_move_of_the_host_A": 0.08, "guest_Bader_charge_e": 0.64}}], "at_the_boundary": [{"form": "in place of Ru, 0.7 Å from the plane", "such_places_per_nm2": 9.55, "r²SCAN": {"site_without_the_guest": {"neighbours": "12 Ru at a mean 2.71 Å", "Voronoi_volume_A3": 13.7}, "guest_to_neighbours_A": {"Ru": [2.6, 2.63, 2.65, 2.69, 2.72, 2.74, 2.76, 2.77, 2.78, 2.86, 2.98, 3.08]}, "guest_Voronoi_volume_A3": 14.8, "largest_move_of_the_host_A": 0.12, "guest_Bader_charge_e": 0.61, "segregation_energy_eV": -0.53}}, {"form": "in place of Ru, 1.3 Å from the plane (the roomiest site)", "such_places_per_nm2": 9.55, "r²SCAN": {"site_without_the_guest": {"neighbours": "12 Ru at a mean 2.70 Å", "Voronoi_volume_A3": 13.7}, "guest_to_neighbours_A": {"Ru": [2.62, 2.63, 2.64, 2.71, 2.72, 2.73, 2.76, 2.78, 2.81, 2.82, 2.97, 3.17]}, "guest_Voronoi_volume_A3": 14.8, "largest_move_of_the_host_A": 0.2, "guest_Bader_charge_e": 0.62, "segregation_energy_eV": -0.52}}, {"form": "in place of Ru, on the plane", "such_places_per_nm2": 4.77, "r²SCAN": {"site_without_the_guest": {"neighbours": "12 Ru at a mean 2.70 Å", "Voronoi_volume_A3": 13.7}, "guest_to_neighbours_A": {"Ru": [2.62, 2.62, 2.67, 2.67, 2.7, 2.7, 2.78, 2.78, 2.83, 2.83, 2.95, 2.95]}, "guest_Voronoi_volume_A3": 14.7, "largest_move_of_the_host_A": 0.1, "guest_Bader_charge_e": 0.6, "segregation_energy_eV": -0.45}}, {"form": "in place of Ru, 1.9 Å from the plane", "such_places_per_nm2": 9.55, "r²SCAN": {"site_without_the_guest": {"neighbours": "12 Ru at a mean 2.68 Å", "Voronoi_volume_A3": 13.6}, "guest_to_neighbours_A": {"Ru": [2.65, 2.67, 2.68, 2.72, 2.73, 2.73, 2.74, 2.77, 2.79, 2.8, 2.92, 2.93]}, "guest_Voronoi_volume_A3": 14.8, "largest_move_of_the_host_A": 0.25, "guest_Bader_charge_e": 0.61, "segregation_energy_eV": -0.31}}, {"form": "in place of Ru, 2.6 Å from the plane (the tightest site)", "such_places_per_nm2": 9.55, "r²SCAN": {"site_without_the_guest": {"neighbours": "12 Ru at a mean 2.67 Å", "Voronoi_volume_A3": 13.4}, "guest_to_neighbours_A": {"Ru": [2.69, 2.71, 2.72, 2.72, 2.73, 2.73, 2.74, 2.74, 2.78, 2.79, 2.8, 2.81]}, "guest_Voronoi_volume_A3": 14.6, "largest_move_of_the_host_A": 0.16, "guest_Bader_charge_e": 0.62, "segregation_energy_eV": -0.14}}, {"form": "in place of Ru, 3.2 Å from the plane", "such_places_per_nm2": 9.55, "r²SCAN": {"site_without_the_guest": {"neighbours": "12 Ru at a mean 2.67 Å", "Voronoi_volume_A3": 13.4}, "guest_to_neighbours_A": {"Ru": [2.69, 2.7, 2.71, 2.72, 2.72, 2.73, 2.74, 2.77, 2.78, 2.79, 2.8, 2.81]}, "guest_Voronoi_volume_A3": 14.6, "largest_move_of_the_host_A": 0.22, "guest_Bader_charge_e": 0.62, "segregation_energy_eV": -0.04}}], "lowest_form": {"segregation_energy_eV": {"r²SCAN": -0.53, "PBEsol": -0.55, "RPBE": -0.5}, "agreement": "The methods agree on the sign. In r²SCAN, PBEsol and RPBE the boundary binds the guest. They span 0.05 eV, or 9% of the largest."}, "cohesion": {"method": "The cell is parted at the weakest cut that was found for the clean boundary (others may be as weak) by 13 Å of vacuum, with a dipole correction, and relaxed. The change in the work of separation is the guest's energy on the faces less that in its lowest form at the boundary (Rice and Wang's measure), so a positive one strengthens it and a negative one embrittles it. This is ideal brittle parting, with no plasticity, and it matters only as far as the guest gathers there. r²SCAN relaxed 3 of the potential's forms on the faces.", "lab_check": "This sort passed its lab check, of the sign of a guest's effect on cohesion in metals. Most of those measurements are loose, and the size of the change is unchecked.", "doubts": ["Some of these results are doubtful; see the notes after them."], "with_the_guest_in_its_lowest_form_on_or_just_under_either_face": {"form": "added, 0.9 Å beyond the outermost plane of a face", "r²SCAN": {"guest_to_neighbours_A": {"Ru": [2.75, 2.78, 2.81, 2.81, 2.81, 2.83]}, "largest_move_of_the_host_A": 0.08, "guest_Bader_charge_e": 0.26, "change_in_work_function_eV": 0.12, "segregation_energy_eV": -3.15}, "change_in_work_of_separation_eV_per_guest": {"r²SCAN": -2.62, "PBEsol": -2.72, "RPBE": -2.47}, "at_this_coverage": {"r²SCAN": {"J_m2": -0.5, "percent_of_the_clean_work": -8.2}}, "agreement": "The methods agree on the sign. In r²SCAN, PBEsol and RPBE it lowers the work of separation of the boundary. They span 0.25 eV, or 9% of the largest."}, "with_the_guest_left_where_that_cut_finds_it": {"form": "in place of Ru, 0.3 Å beyond the outermost plane of a face", "r²SCAN": {"site_without_the_guest": {"neighbours": "6 Ru at a mean 2.59 Å"}, "guest_off_that_site_A": 0.31, "guest_to_neighbours_A": {"Ru": [2.73, 2.75, 2.79, 2.82, 2.83, 2.85]}, "largest_move_of_the_host_A": 0.08, "guest_Bader_charge_e": 0.27, "change_in_work_function_eV": 0.07, "segregation_energy_eV": -3.1}, "change_in_work_of_separation_eV_per_guest": {"r²SCAN": -2.57, "PBEsol": -2.68, "RPBE": -2.42}, "at_this_coverage": {"r²SCAN": {"J_m2": -0.49, "percent_of_the_clean_work": -8.0}}, "agreement": "The methods agree on the sign. In r²SCAN, PBEsol and RPBE it lowers the work of this parting, which isn't the easiest. They span 0.26 eV, or 10% of the largest."}, "notes_on_the_results": {"doubts": ["In r²SCAN, on the faces, the cell without the guest is magnetic, which may be an artefact."]}}, "structure": {"about": "The lowest form at the boundary, relaxed in r²SCAN, in Å, from the guest outwards. The boundary is normal to z.", "cell": [[9.367, 0.0, 0.0], [-4.684, 8.943, 0.0], [0.0, 0.0, 25.881]], "atoms": "Sn 0.00 0.00 0.00; Ru -2.21 0.03 1.36; Ru 1.46 2.06 -0.72; Ru 1.34 -2.19 0.64; Ru 2.29 -0.45 -1.33; Ru 0.26 -0.40 2.68; Ru -0.95 1.65 -1.97; Ru -0.93 -2.52 -0.63; Ru -1.16 2.41 0.73; Ru -0.12 -0.85 -2.64; Ru -2.49 -0.48 -1.33; Ru 2.62 0.02 1.43; Ru 1.12 2.06 2.00; Ru -1.24 -2.40 2.03; Ru 1.44 1.19 -3.23; Ru 1.41 -2.86 -1.96; Ru -1.24 1.66 3.28; Ru -3.26 1.99 -0.69; Ru -3.41 -2.15 0.64; Ru -0.10 4.02 -1.26; Ru 1.11 -2.83 3.28; Ru -2.05 -0.79 3.92; Ru 3.74 1.62 -1.95; Ru 3.74 -2.47 -0.64; Ru -3.57 2.08 2.01; Ru 4.62 0.00 -0.05; Ru 2.21 -1.25 -3.88; Ru 0.21 -4.44 1.39; Ru 3.46 -2.41 2.05; Ru -0.91 0.79 -4.53; Ru -0.90 -3.29 -3.23; Ru -3.24 1.20 -3.24; Ru -2.46 -1.25 -3.88; Ru 2.62 -0.79 3.93; Ru 1.07 1.24 4.57; Ru 2.23 3.65 -2.61; Ru 2.28 4.46 -0.05; Ru 3.43 1.66 3.30; Ru -0.13 3.23 -3.88; Ru -2.42 4.46 -0.08; Ru -2.47 3.65 -2.60; Ru -4.43 -0.39 2.62; Ru -2.09 4.08 2.63; Ru 4.58 -0.84 -2.56; Ru 0.29 -1.21 5.21; Ru 0.29 3.69 3.92; Ru -0.12 -1.65 -5.16; Ru -1.27 -3.24 4.56; Ru -3.61 1.23 4.56; Ru 3.78 0.78 -4.53; Ru 3.78 -3.28 -3.22; Ru 1.43 0.38 -5.81; Ru 1.44 -3.69 -4.54; Ru -1.27 0.81 5.87; Ru -5.78 2.34 0.69; Ru 2.22 2.81 -5.17; Ru -4.76 4.02 -1.29; Ru -2.46 2.81 -5.18; Ru -2.05 3.25 5.21; Ru 3.41 -3.24 4.57; Ru -3.25 0.38 -5.81; Ru 2.63 3.26 5.22; Ru 4.92 -4.44 1.40; Ru 3.42 0.81 5.87; Ru -0.12 2.41 -6.45; Ru -4.40 3.69 3.92; Ru -4.81 3.22 -3.88; Ru 1.08 -3.66 5.86; Ru -2.05 -1.63 6.51; Ru 6.10 -2.88 -1.96; Ru 4.56 -1.66 -5.18; Ru 0.29 2.85 6.51; Ru 2.22 -2.06 -6.45; Ru -0.90 -0.03 -7.09; Ru -0.91 -4.09 -5.81; Ru -2.46 -2.06 -6.45; Ru 2.63 -1.63 6.51; Ru 5.80 -2.82 3.29; Ru 1.08 0.40 7.15; Ru 4.98 -1.21 5.22; Ru -3.61 0.40 7.15; Ru 3.78 -0.03 -7.09; Ru 3.77 -4.09 -5.81; Ru 0.29 -2.03 7.78; Ru -0.12 -2.47 -7.74; Ru 2.22 2.01 -7.74; Ru -1.26 -4.07 7.15; Ru -6.78 4.08 2.62; Ru -4.39 2.85 6.51; Ru -2.46 2.01 -7.74; Ru -4.81 2.41 -6.45; Ru -2.05 2.44 7.78; Ru 6.12 -3.70 -4.53; Ru 1.44 4.44 -7.09; Ru -1.27 -0.01 8.42; Ru 1.44 -0.43 -8.39; Ru 2.63 2.44 7.78; Ru 3.42 -4.07 7.15; Ru -3.25 4.45 -7.09; Ru 5.76 -3.66 5.87; Ru -3.24 -0.43 -8.39; Ru 3.41 0.00 8.42; Ru -0.12 1.59 -9.03; Ru 0.29 2.02 9.07; Ru 4.56 -2.47 -7.74; Ru -0.90 4.04 -8.39; Ru 4.97 -2.03 7.78; Ru 1.07 4.47 8.42; Ru -2.05 -2.45 9.07; Ru 2.23 -2.88 -9.03; Ru -0.93 -0.86 -9.67; Ru 2.63 -2.45 9.07; Ru -2.46 -2.88 -9.03; Ru 1.07 -0.42 9.73; Ru -3.61 4.47 8.42; Ru -4.39 2.02 9.07; Ru -4.80 1.59 -9.03; Ru -3.62 -0.42 9.72; Ru 3.75 -0.86 -9.67; Ru 1.41 3.62 -9.67; Ru -1.27 4.05 9.72; Ru 2.26 1.20 -10.33; Ru -2.42 1.20 -10.33; Ru -2.06 1.60 10.36; Ru 0.28 -2.87 10.36; Ru 2.63 1.60 10.36; Ru -3.28 3.62 -9.67; Ru -0.08 -3.27 -10.33; Ru -5.58 4.04 -8.39; Ru 1.41 -1.26 -10.94; Ru -1.24 -0.85 11.00; Ru -0.93 3.21 -10.94; Ru -3.27 -1.26 -10.94; Ru 3.44 -0.85 11.00; Ru -0.05 0.77 -11.55; Ru 1.10 3.62 11.00; Ru 0.25 1.20 11.66; Ru 4.61 -3.27 -10.33; Ru 4.97 -2.87 10.36; Ru -5.96 4.05 9.72; Ru -3.58 3.62 11.00; Ru -2.09 -3.27 11.66; Ru 2.29 -3.70 -11.55; Ru -2.39 -3.70 -11.55; Ru 1.10 -1.26 12.27; Ru 2.59 -3.27 11.66; Ru -1.09 -1.56 -12.27; Ru -4.74 0.77 -11.55; Ru -4.44 1.20 11.66; Ru 1.26 2.91 -12.27; Ru -5.61 3.21 -10.94; Ru -1.24 3.21 12.27; Ru -3.59 -1.26 12.27; Ru 3.60 -1.56 -12.27; Ru -3.43 2.91 -12.27; Ru -2.12 0.77 12.88; Ru 2.56 0.77 12.88; Ru 0.22 -3.70 12.88; Ru -5.93 3.21 12.27; Ru 4.91 -3.70 12.88"}, "run_times": ["relaxations with the learned potential PET-MAD, which propose the guest's sites, 3 runs (96 to 160 atoms): 149 to 306 s each on 16 vCPUs (AMD EPYC, Intel Xeon).", "r²SCAN relaxation, 4 runs (96 to 97 atoms): 79 to 535 s each on 8 vCPUs (AMD EPYC).", "r²SCAN single point, with a search for lower electronic states, in the DFT code, 2 runs (96 atoms): 659 to 1,020 s each on 8 vCPUs (AMD EPYC).", "PBEsol stresses of the perfect crystal, for its lattice, in the DFT code (2 atoms): 13 s on 16 vCPUs (AMD EPYC).", "PBEsol single point, with a search for lower electronic states, in the DFT code, 2 runs (96 atoms): 295 to 375 s each on 8 vCPUs (AMD EPYC).", "RPBE stresses of the perfect crystal, for its lattice, in the DFT code (2 atoms): 13 s on 16 vCPUs (AMD EPYC).", "RPBE single point, with a search for lower electronic states, in the DFT code, 2 runs (96 atoms): 255 to 399 s each on 8 vCPUs (AMD EPYC).", "r²SCAN relaxation, 9 runs (160 to 161 atoms): 11 to 89 s each on one H200.", "r²SCAN relaxation, 6 runs (160 atoms): 291 to 451 s each on 16 vCPUs (AMD EPYC, Intel Xeon).", "r²SCAN single point, with a search for lower electronic states, in the DFT code, 8 runs (160 atoms): 57 to 342 s each on one H200.", "r²SCAN single point, with a search for lower electronic states, in the DFT code, 5 runs (160 to 161 atoms): 56 to 290 s each on one H100.", "PBEsol single point, with a search for lower electronic states, in the DFT code, 5 runs (160 to 161 atoms): 25 to 104 s each on one H200.", "RPBE single point, with a search for lower electronic states, in the DFT code, 4 runs (160 to 161 atoms): 30 to 58 s each on one H200.", "RPBE single point, with a search for lower electronic states, in the DFT code (160 atoms): 30 s on one H100.", "r²SCAN relaxation (160 atoms): 154 s on one H100."]}